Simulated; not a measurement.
{"material": "P6₃/mmc PtSn(10-10) on Amm2 BaTiO₃(010)", "family": "metals on semiconductors and insulators", "design": {"substrate": "BaTiO3 Amm2", "film": "PtSn", "fit": 1}, "method": "One abrupt interface between two stoichiometric slabs in vacuum, at 0 K, with the film strained to the substrate. Indices are on the axes of each space group's standard setting. Each crystal was relaxed beforehand in r²SCAN+rVV10 in VASP. The learned potential PET-MAD ranked its faces and endings, and with D3 chose the arrangement, and but for magnetic metals and some other magnets set the film's thinning and inner displacements and each slab's far face, which DFT holds as they are. r²SCAN+rVV10 in our DFT code (PAW, 480 eV, dipole correction) relaxed up to 6 Å on each side of the interface, and the same atoms of each slab alone, for up to three pairs of endings. The values are those of the pair with the highest work of separation less the cost of its two cuts, which is the potential's less what the bare slabs gain in DFT. Band edges are those of the unstrained bulk crystals in HSE06, plus any spin–orbit shift from r²SCAN in VASP, lined up by the atoms' potentials in each slab's middle, and followed to the interface along any field there.", "check_against_measurements": {"summary": "The barriers were compared with published measurements on 249 pairs, whatever face was measured and with a pair's two barriers related by its measured gap, and were 0.45 eV off for electrons and 0.53 for holes (root mean square), with the largest misses on wide gaps. Their differences between two substrates under one metal beat predicting none, though for electrons only narrowly without the gaps of over 5 eV, but those between two metals on one substrate didn't: they were 0.44 eV off against 0.38, though 70% of those measured at 0.2 eV or more had the right sign. The works were compared with those of 62 pairs, mostly from liquid drops on ceramics or glass and then raised by 28% (the median by which the solid metals' calculated surface energies exceed their liquids' measured surface tensions), and were 0.76 J/m² too high on average, most of all on nitrides, SiC and diamond, and their differences were worse than predicting none (1.04 against 0.54 J/m²). The dipole is unchecked. Where two metals' barriers were calculated to differ by 0.65 eV or more, the measured difference was typically a third of that, so a ranking of metals is the calculation's, and may not hold in real contacts. The 25 electron barriers that were calculated at 0.6 eV or less, with 1.5 eV or more for holes, were 0.5 eV too low on average. About a fifth of the library was added after this comparison: most of its magnets, ordered alloys and semimetals, every crystal of over 24 atoms, and those with Pr, Nd or a noble gas. Eleven electron barriers with those metals, seven of them Cr's, were then 0.77 eV off, or 0.43 without Cr on BN, which was 2.2 eV too low. Three more were stopped unfinished.", "properties": {"electron barrier": {"bar": "missed, with an error in a change of substrate of 0.63 eV, against a bar of 0.40 and 1.31 for predicting no change", "least_change_taken_as_resolved": "0.65 eV"}, "hole barrier": {"bar": "missed, with an error in a change of substrate of 0.80 eV, against a bar of 0.40 and 1.71 for predicting no change", "least_change_taken_as_resolved": "0.8 eV"}}, "failed": {"a barrier's change between two metals on one substrate": "an error of 0.44 eV, against a bar of 0.40 and 0.38 for predicting no change", "work of separation": "an error in a change of 1.04 J/m², against a bar of 0.45 and 0.54 for predicting no change"}}, "known_limit": "Against measurements of liquid metals on crystals with a gap, this method's works of separation did worse than predicting no change. They are those of ideal, clean faces, and can be many times the measured ones, above all on diamond, SiC and nitrides.", "warnings": ["Nothing tests how far the two crystals would react in time, or whether this interface could be grown. Other faces, endings or oxygen contents can give very different values."], "caution": "Some of these results are doubtful; see the notes after them.", "substrate": {"formula": "BaTiO3", "space_group": "Amm2", "lattice_lengths_A": [3.972, 5.668, 5.683], "face": "(010)", "cells_in_the_ending": 1, "outer_planes_before_relaxing": "O, BaTiO at 1.4 Å, O₂ at 2.8 Å (the cut goes through a plane of O₂, and leaves it partly filled, with O)", "on_the_relaxed_bare_face": "each element's outermost atom lies at a depth of 0.0 Å for O, 1.1 Å for Ba and 1.2 Å for Ti", "hse06_gap_eV": 3.52, "r2scan_rvv10_gap_without_spin_orbit_coupling_eV": 2.44, "spin_orbit_coupling_included": true, "bare_ionisation_energy_eV": 6.99, "bare_electron_affinity_eV": 3.48}, "film": {"formula": "PtSn", "space_group": "P6_3/mmc", "lattice_lengths_A": [4.128, 4.128, 5.466], "face": "(10-10)", "cells_in_the_ending": 1, "outer_planes_before_relaxing": "Sn, Pt₂ at 1.2 Å, Sn at 2.4 Å", "on_the_relaxed_bare_face": "each element's outermost atom lies at a depth of 0.0 Å for Sn and 1.2 Å for Pt", "note": "The lattice lengths are the unstrained crystal's, and the bare levels the strained film's.", "bare_work_function_eV": 4.52}, "fit": "1 cell of PtSn(10-10) on 1 of BaTiO₃(010), with [1-210] along [100], in 22.6 Å² and 51 atoms; the film is strained by +4.0% and −3.8% in the plane and +0.5% along its normal", "values": {"electron_barrier_eV": 0.14, "hole_barrier_eV": 3.37, "work_of_separation_J_per_m2": 0.97, "shortest_distance_across_A": 2.11, "interface_dipole_eV": 0.9}, "standard_errors": {"electron_barrier_eV": 0.2, "hole_barrier_eV": 0.2, "interface_dipole_eV": 0.2}, "definitions": {"electron_barrier_eV": "The substrate's conduction edge less the Fermi level.", "hole_barrier_eV": "The Fermi level less the substrate's valence edge.", "work_of_separation_J_per_m2": "The energy to part the interface into two relaxed slabs, with the film still strained.", "shortest_distance_across_A": "The shortest distance between an atom of the substrate and one of the film.", "interface_dipole_eV": "How far joining raises the film's levels against the substrate's, from where a common vacuum level puts them.", "standard_errors": "Rough allowances for tied endings, a field in a slab, charge in r²SCAN's bands or a semimetal's gap on the k-mesh. They aren't statistical, and leave out the method's own error."}, "search": ["the learned potential PET-MAD, with D3's dispersion, relaxed 32 placings, and has a work of separation of 1.13 J/m² for this one", "BaTiO₃ ends, before relaxing and in one cell of its face, in O, BaTiO at 1.4 Å, O₂ at 2.8 Å (the cut goes through a plane of O₂, and leaves it partly filled, with O)", "PtSn ends, before relaxing and in one cell of its face, in Sn, Pt₂ at 1.2 Å, Sn at 2.4 Å"], "other_endings": [], "bonding": "shortest distance across 2.11 Å (Sn–O, the film's atom first); contacts within 1.17 times their covalent radii and 0.7 Å of both atoms' shortest: Sn–O 4.4 per nm² at 2.11 Å, Pt–Ba 8.9 per nm² at 3.84–3.96 Å", "structure": {"cell_A": [[3.972, 0.0, 0.0], [0.0, 5.683, 0.0], [0.0, 0.0, 48.0]], "symbols": "O Ba Ti O O O Ba Ti O O O Ba Ti O O O Ba Ti O O O Ba Ti O O O Ba Ti O O O Ba Ti O O Sn Pt Pt Sn Sn Pt Pt Sn Sn Pt Pt Sn Sn Pt Pt Sn", "substrate_atoms": 35, "positions_from_the_learned_potential_A": [[1.98, 1.42, 6.98], [0.0, 0.01, 8.04], [2.0, 2.63, 8.22], [3.97, 3.01, 8.14], [1.99, 1.51, 9.64], [1.98, 4.43, 9.52], [0.0, 2.85, 11.02], [1.99, 5.6, 10.97], [3.97, 0.06, 10.97], [1.99, 4.35, 12.39], [1.99, 1.51, 12.43], [0.0, 0.01, 13.83], [1.99, 2.78, 13.83], [0.0, 2.92, 13.83], [1.99, 1.51, 15.22], [1.99, 4.35, 15.27], [0.0, 2.85, 16.66], [1.99, 5.62, 16.66], [0.0, 0.08, 16.66], [1.99, 4.35, 18.06], [1.99, 1.51, 18.1], [0.0, 0.01, 19.5], [1.99, 2.78, 19.5], [0.0, 2.92, 19.5], [2.0, 1.51, 20.9], [2.0, 4.36, 21.03], [3.95, 2.9, 22.25], [1.9, 5.67, 22.37], [0.06, 0.09, 22.38], [2.04, 4.52, 23.93], [2.01, 1.59, 23.67], [0.02, 0.1, 25.66], [1.92, 2.84, 24.92], [0.06, 3.07, 25.1], [2.04, 1.68, 26.39], [0.07, 5.51, 41.02], [2.06, 1.27, 39.89], [2.05, 4.07, 39.89], [0.07, 2.67, 38.7], [2.05, 5.51, 37.6], [0.07, 1.24, 36.36], [0.07, 4.09, 36.36], [2.06, 2.67, 35.13], [0.07, 5.51, 34.02], [2.05, 1.24, 32.77], [2.05, 4.09, 32.8], [0.07, 2.7, 31.58], [2.06, 5.46, 30.44], [0.07, 1.21, 29.34], [0.07, 4.13, 29.14], [2.06, 2.61, 28.25]], "relaxed_positions_A": [[1.98, 1.42, 6.98], [0.0, 0.01, 8.04], [2.0, 2.63, 8.22], [3.97, 3.01, 8.14], [1.99, 1.51, 9.64], [1.98, 4.43, 9.52], [0.0, 2.85, 11.02], [1.99, 5.6, 10.97], [3.97, 0.06, 10.97], [1.99, 4.35, 12.39], [1.99, 1.51, 12.43], [0.0, 0.01, 13.83], [1.99, 2.78, 13.83], [0.0, 2.92, 13.83], [1.99, 1.51, 15.22], [1.99, 4.35, 15.27], [0.0, 2.85, 16.66], [1.99, 5.62, 16.66], [0.0, 0.08, 16.66], [1.99, 4.35, 18.06], [1.99, 1.51, 18.1], [0.0, 0.01, 19.5], [1.99, 2.78, 19.5], [0.0, 2.92, 19.5], [1.99, 1.51, 20.88], [2.0, 4.35, 21.0], [3.95, 2.88, 22.27], [1.91, 5.65, 22.37], [0.05, 0.08, 22.36], [2.03, 4.48, 23.89], [2.01, 1.56, 23.66], [0.0, 0.05, 25.58], [1.92, 2.78, 24.95], [0.06, 3.01, 25.07], [2.03, 1.59, 26.38], [0.08, 5.59, 41.01], [2.06, 1.35, 39.88], [2.06, 4.15, 39.88], [0.08, 2.75, 38.69], [2.06, 5.59, 37.59], [0.07, 1.32, 36.35], [0.07, 4.17, 36.35], [2.06, 2.74, 35.13], [0.07, 5.59, 34.01], [2.06, 1.31, 32.74], [2.06, 4.16, 32.79], [0.07, 2.79, 31.55], [2.06, 5.51, 30.39], [0.07, 1.28, 29.34], [0.08, 4.18, 29.1], [2.06, 2.66, 28.19]], "largest_force_eV_per_A": 0.054}, "notes_on_the_results": {"warnings": ["BaTiO₃'s bare levels, and so the dipole, are those of its partly filled plane, and may be far from a real surface's. So may the line-up, where the crystals hardly bond.", "The Fermi level has reached r²SCAN's own conduction band, whose carriers hold it back, so the barriers are less sure. The edges are read just behind the relaxed atoms."]}, "run_times": ["structure search with the learned potential PET-MAD and D3 (51 atoms): 156 s on 16 vCPUs (AMD EPYC).", "r²SCAN+rVV10 potentials and edges of a bulk crystal in our DFT code (5 atoms): 17 s on 16 vCPUs (Intel Xeon).", "HSE06 band edges of a bulk crystal in our DFT code (5 atoms): 19 s on 16 vCPUs (Intel Xeon).", "r²SCAN+rVV10 relaxation of a slab in our DFT code, 3 runs (16 to 51 atoms): 46 to 147 s each on 16 vCPUs (AMD EPYC, Intel Xeon).", "r²SCAN+rVV10 single point of a slab in our DFT code, 3 runs (16 to 51 atoms): 23 to 90 s each on 16 vCPUs (AMD EPYC, Intel Xeon)."]}